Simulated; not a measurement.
{"formula": "BiCmO2Cl2", "space_group": "P4mm", "property": "altermagnetism and spin splitting", "method": {"name": "r²SCAN", "program": "dft", "known_error": "Its classing of a given order agreed with a second analysis for all 137 antiferromagnets in our tests, so it is as sure as the calculated order and structure."}, "notes": ["In the calculated order, spins are opposed in all of the Cm–Cm pairs at 3.94 Å and in none at 5.57 Å. The real crystal's pattern can be another.", "The values leave out spin–orbit coupling.", "The remaining notes are on the crystal's structure and ground state.", "Nearly all the compounds of Cm from which the hull is built are copies of like elements' compounds, so a missing competing phase is likelier than usual.", "With spin–orbit coupling a gap in r²SCAN is usually too narrow, so it needn't be nearer the real one than the gap without.", "r²SCAN can choose the wrong magnetic order, or give one to a crystal that really has none."], "values": {"is_altermagnet": false, "largest_spin_moment_within_a_sphere_μB": 6.42}, "structure": {"cell": {"a": 3.941, "c": 7.105}, "sites": [["Bi", "1a", 0, 0, 0], ["Cm", "1b", 0.5, 0.5, 0.3472], ["O", "2c", 0.5, 0, 0.1647], ["Cl", "1a", 0, 0, 0.5091], ["Cl", "1b", 0.5, 0.5, 0.7829]], "relaxed_in": "r²SCAN", "starting_structure": "a guess, made by putting other elements into another crystal's structure, with its cell estimated from like compounds, by learned potentials and a fit to DFT's volumes"}, "ground_state": {"method": "r²SCAN", "program": "dft", "energy_above_hull_meV_per_atom": 0, "magnetic_order": "antiferromagnetic"}, "notes_on_the_results": {"notes": ["It isn't an altermagnet, since a translation takes one spin's atoms to the other's, which makes the two spins' bands the same at every k-point. None of the orders that were searched is one.", "The remaining notes are on the crystal's structure and ground state.", "Without spin–orbit coupling, a wide gap in r²SCAN of an oxide of Bi is typically within about 10% of the measured edge of absorption."]}}